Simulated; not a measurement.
{"property": "how strain changes a point defect's energies", "host": "fluorite-type CaF2", "formula": "CaF2", "defect": "Na on a site of Ca paired with Y on a site of Ca", "symbol": "Na_Ca–Y_Ca", "method": "Plane-wave PAW DFT, in a supercell of 120 sites with one k-point away from Γ, Gaussian smearing of 0.01 eV and no symmetry, at 0 K and without vibrations, dispersion or spin–orbit coupling. Each charge starts from its own lowest site, structure and spin, which a search of many sites, rebonded shapes and random moves had found in r²SCAN and HSE06, without strain and with an older build. HSE06 relaxed the atoms to 0.005 eV/Å without strain, and to 0.01 at each strain of the series. DD-r²SCAN and r²SCAN each moved the atoms again, without strain. Each method has its own lattice and elastic constants, and its cutoff's middle is 510 eV in HSE06, 570 eV in DD-r²SCAN and 570 eV in r²SCAN. DD-r²SCAN is a dielectric-dependent global hybrid on r²SCAN, whose 45.6% of exact exchange is the inverse of r²SCAN's optical permittivity. G₀W₀ gives only the slope of the host's gap, on r²SCAN's orbitals and lattice and among 4×4×4 k-points. Each relaxed cell was searched for lower electronic states, with an open shell's net spin held. A strained one starts from the unstrained structure and magnetic order, so another form may come lower under strain. Dipoles come from the stress less the perfect supercell's, averaged over the defect's own symmetry. Charged formation energies have Kumagai and Oba's correction, with r²SCAN's static permittivity and its slope in the strain. Their dipoles take the band edge's own slope, in place of the program's estimated offset.", "known_error": "Against measurements, and as a share of their mean size, HSE06 missed the volumes of 12 dopants in Si, Ge, GaAs and diamond by 20% on average, the pressure shifts of 16 levels in Si, Ge, GaAs and InP by 19%, and the traceless dipoles of 6 defects in Si and diamond by 26%, with every clear sign right. Most of those levels' shifts are largely the band's own. No other host was checked, and so no oxide or nitride.", "definitions": "Strain and stress are positive in tension. The conventional cell's a lies along x and its b in the plane of x and y, and tensors are listed as xx, yy, zz, yz, xz and xy. The elastic dipole is minus the formation energy's slope in the strain, with the atoms' chemical potentials fixed. The relaxation volume is that energy's slope in the pressure, where 1 Å³ is 6.24 meV/GPa. It's the crystal's change of volume at a fixed number of sites. An atom's listed neighbours are only its nearest, and may leave out bonds that are over about a tenth longer. A charged defect's values depend on where its electrons go, and have the Fermi level tied to the valence band's top unless they name the conduction band. Where a strain splits either edge, dipoles and slopes take its mean, while the series takes the highest valence state and the lowest conduction one. Under biaxial strain the crystal is a film on the named plane with a free face, and under uniaxial stress a bar along the named direction with free sides, both by linear elasticity. Slopes are for the printed orientation under each equivalent plane or direction. The series takes at each sign the one that lowers the energy most, as if the defect could turn. Each charge is oriented and turned by itself, so the difference of two charges' printed slopes needn't be a level's.", "notes": ["By the search it can also take the charge -2, at which it wasn't strained.", "All the methods share a supercell and k-point that needn't have the host's symmetry. Where an unpaired electron has nearly equal orbitals to choose from, that can pick one or turn the dipole."], "host_crystal": {"space_group": "Fm-3m", "a_b_c_Å": {"HSE06": [5.468, 5.468, 5.468], "DD-r²SCAN": [5.404, 5.404, 5.404], "r²SCAN": [5.438, 5.438, 5.438]}, "volume_per_atom_Å3": {"HSE06": 13.62, "DD-r²SCAN": 13.15, "r²SCAN": 13.4}, "bulk_modulus_GPa": {"HSE06": 83, "DD-r²SCAN": 95, "r²SCAN": 89}, "elastic_constants_in_HSE06_GPa": {"C11": 165, "C12": 43, "C44": 32}, "band_gap_eV": {"HSE06": 9.34, "DD-r²SCAN": 12.89, "r²SCAN": 8.03}, "gap_under_pressure_meV_per_GPa": {"HSE06": 76.0, "DD-r²SCAN": 70.9, "r²SCAN": 67.1, "G₀W₀": 65.9}, "dipole_to_add_per_unit_charge_for_the_conduction_band_in_HSE06_eV": [6.3, 6.3, 6.3, 0.0, 0.0, 0.0]}, "states": [{"charge": 1, "net_spin_μB": 1, "structure_in_HSE06": {"point_group_within_0.04_Å": "m", "in_words": "One Na has 8 F at 2.32 to 2.46 Å, and lies 0.22 Å from a site of Ca, which in the perfect crystal has 8 neighbours at a mean 2.37 Å. One Y has 8 F at 2.24 to 2.29 Å, and lies on a site of Ca, which in the perfect crystal has 8 neighbours at a mean 2.37 Å. The host's other largest moves are F by 0.41 Å and F by 0.38 Å. The largest moments, in μB, are 0.49 on F and 0.48 on F.", "nearest_atoms_Å": ["Na 1.29 -0.01 1.29", "Y -1.29 0.01 -1.29", "F -0.04 -1.36 -0.04", "F -0.04 1.36 -0.04", "F 0.02 1.31 -2.65", "F -2.64 -1.30 0.02", "F 0.02 -1.31 -2.65", "F -2.62 -1.32 -2.61", "F -2.64 1.32 0.01", "F -2.62 1.32 -2.62", "F 2.79 0.95 2.80", "F 2.79 -0.99 2.80", "F 0.05 1.42 2.84", "F 2.83 1.44 0.05", "F 2.83 -1.44 0.05", "F 0.05 -1.45 2.84"]}, "Bader_charges_and_volumes_in_HSE06": "Na +0.91 e and 8.0 Å³; Y +2.44 e and 11.8 Å³; the perfect host's Ca +1.71 e and 11.4 Å³; the perfect host's F -0.86 e and 14.6 Å³", "elastic_dipole_eV": {"HSE06": [2.8, -1.8, 2.8, 0.0, 0.3, 0.0], "DD-r²SCAN": [2.4, -2.3, 2.4, 0.0, 0.5, 0.0], "r²SCAN": [2.7, -2.5, 2.7, 0.0, 0.3, 0.0]}, "relaxation_volume_Å3": {"HSE06": 2.4, "DD-r²SCAN": 1.5, "r²SCAN": 1.7}, "relaxation_volume_with_the_Fermi_level_at_the_conduction_band_Å3": {"HSE06": 14.6, "DD-r²SCAN": 12.8, "r²SCAN": 12.5}, "slopes_of_the_formation_energy": {"meV_per_%_of_biaxial_strain": {"(0 0 1), (1 0 0)": {"HSE06": 5, "DD-r²SCAN": 12, "r²SCAN": 13}, "(0 1 0)": {"HSE06": -64, "DD-r²SCAN": -61, "r²SCAN": -67}}, "meV_per_%_of_strain_under_uniaxial_stress": {"[1 1 0], [1 -1 0], [0 1 1], [0 1 -1]": {"HSE06": 1, "DD-r²SCAN": 3, "r²SCAN": 3}, "[1 0 -1]": {"HSE06": -12, "DD-r²SCAN": -10, "r²SCAN": -14}, "[1 0 1]": {"HSE06": -21, "DD-r²SCAN": -24, "r²SCAN": -22}}}}, {"charge": 0, "net_spin_μB": 0, "structure_in_HSE06": {"point_group_within_0.1_Å": "mm2", "in_words": "One Y has 8 F at 2.23 to 2.30 Å, and lies on a site of Ca, which in the perfect crystal has 8 neighbours at a mean 2.37 Å. One Na has 8 F at 2.40 to 2.56 Å, and lies on a site of Ca, which in the perfect crystal has 8 neighbours at a mean 2.37 Å.", "nearest_atoms_Å": ["Y 1.39 0.00 -1.39", "Na -1.39 0.00 1.39", "F 0.14 -1.37 -0.14", "F 0.14 1.36 -0.14", "F 2.75 1.31 -0.08", "F 2.75 -1.31 -0.09", "F 0.09 1.31 -2.75", "F 0.09 -1.31 -2.75", "F 2.72 -1.32 -2.72", "F 2.72 1.32 -2.72", "F -2.76 1.42 2.75", "F -2.76 -1.41 2.76", "F 0.08 1.42 2.72", "F -2.73 1.42 -0.08", "F -2.72 -1.42 -0.08", "F 0.08 -1.42 2.72"]}, "Bader_charges_and_volumes_in_HSE06": "Y +2.44 e and 11.8 Å³; Na +0.91 e and 8.4 Å³", "elastic_dipole_eV": {"HSE06": [0.4, 0.2, 0.4, 0.0, -0.2, 0.0], "DD-r²SCAN": [0.3, 0.1, 0.3, 0.0, -0.2, 0.0], "r²SCAN": [0.3, 0.2, 0.3, 0.0, -0.1, 0.0]}, "relaxation_volume_Å3": {"HSE06": 0.7, "DD-r²SCAN": 0.4, "r²SCAN": 0.5}, "slopes_of_the_formation_energy": {"meV_per_%_of_biaxial_strain": {"(0 0 1), (1 0 0)": {"HSE06": -4, "DD-r²SCAN": -2, "r²SCAN": -4}, "(0 1 0)": {"HSE06": -8, "DD-r²SCAN": -5, "r²SCAN": -6}}, "meV_per_%_of_strain_under_uniaxial_stress": {"[1 1 0], [1 -1 0], [0 1 1], [0 1 -1]": {"HSE06": -1, "DD-r²SCAN": -1, "r²SCAN": -1}, "[1 0 -1]": {"HSE06": -5, "DD-r²SCAN": -4, "r²SCAN": -3}, "[1 0 1]": {"HSE06": 1, "DD-r²SCAN": 1, "r²SCAN": 0}}}}], "levels": [{"transition": "(+1/0)", "notes": ["In r²SCAN it lies outside the gap."], "above_the_valence_band_eV": {"HSE06": 0.84, "DD-r²SCAN": 2.85, "r²SCAN": -0.11}, "growth_of_its_distance_from_the_valence_band_meV_per_GPa": {"HSE06": -10, "DD-r²SCAN": -7, "r²SCAN": -7}, "growth_of_its_distance_from_the_conduction_band_meV_per_GPa": {"HSE06": 86, "DD-r²SCAN": 78, "r²SCAN": 74}}], "agreement_of_the_methods": "Each of the defect's volumes and slopes has 3 methods. Of the 8 that aren't close to zero, they agree on every sign, and their range is a median 20% of the largest size. They agree on the order of the charges' volumes. With r²SCAN in a supercell of 240 sites with its own shape and k-point, the relaxation volume of the charge +1 is 1.5 Å³ against 1.7, which differs by 2% of the host's volume per atom. Its dipole's components change by up to 0.1 eV and its principal values by 0.2, of at most 2.9. With r²SCAN in a supercell of 240 sites with its own shape and k-point, the relaxation volume of the charge 0 is 0.6 Å³ against 0.5, which differs by 1% of the host's volume per atom. Its dipole's components change by up to 0.1 eV and its principal values by 0.1, of at most 0.5.", "series_in_HSE06": {"hydrostatic_pressure": {"volume_change_%": [-1.5, 0.0, 1.5], "pressure_GPa": [1.3, 0.0, -1.21], "band_gap_eV": [9.437, 9.341, 9.246], "charge_+1": {"change_in_formation_energy_meV": [16, 0, -20], "the_same_at_the_conduction_band_meV": [112, 0, -114], "mean_distance_from_Na_to_its_8_nearest_F_Å": [2.371, 2.389, 2.408], "mean_distance_from_Y_to_its_8_nearest_F_Å": [2.272, 2.279, 2.286]}, "charge_0": {"change_in_formation_energy_meV": [4, 0, -7], "mean_distance_from_Y_to_its_8_nearest_F_Å": [2.272, 2.279, 2.287], "mean_distance_from_Na_to_its_8_nearest_F_Å": [2.44, 2.459, 2.478]}, "(+1/0)_above_the_valence_band_eV": [0.833, 0.845, 0.857]}, "biaxial_strain_on_(0 0 1)_unless_another_is_named": {"strain_%": [-2.0, -1.0, 0.0, 1.0, 2.0], "stress_GPa": [-3.94, -1.91, 0.0, 1.8, 3.49], "volume_change_per_unit_strain": 1.48, "band_gap_eV": [9.45, 9.402, 9.341, 9.188, 9.03], "rise_of_the_valence_top_beyond_its_mean_slope_meV": [63, 29, 0, 56, 113], "charge_+1": {"plane": ["(0 0 1)", "(0 0 1)", null, "(0 1 0)", "(0 1 0)"], "change_in_formation_energy_meV": [29, 18, 0, -12, -30], "the_same_at_the_conduction_band_meV": [138, 79, 0, -164, -341], "mean_distance_from_Na_to_its_8_nearest_F_Å": [2.357, 2.373, 2.389, 2.411, 2.433], "mean_distance_from_Y_to_its_8_nearest_F_Å": [2.264, 2.272, 2.279, 2.286, 2.292]}, "charge_0": {"plane": ["(0 0 1)", "(0 0 1)", null, "(0 1 0)", "(0 1 0)"], "change_in_formation_energy_meV": [0, 2, 0, -10, -27], "mean_distance_from_Y_to_its_8_nearest_F_Å": [2.265, 2.272, 2.279, 2.286, 2.293], "mean_distance_from_Na_to_its_8_nearest_F_Å": [2.422, 2.441, 2.459, 2.48, 2.501]}, "(+1/0)_above_the_valence_band_eV": [0.816, 0.829, 0.845, 0.846, 0.848]}, "uniaxial_stress_along_[1 1 0]_unless_another_is_named": {"strain_%": [-1.0, 0.0, 1.0], "stress_GPa": [-0.98, 0.0, 0.94], "volume_change_per_unit_strain": 0.38, "band_gap_eV": [9.358, 9.341, 9.302], "rise_of_the_valence_top_beyond_its_mean_slope_meV": [7, 0, 14], "charge_+1": {"direction": ["[1 -1 0]", null, "[1 0 1]"], "change_in_formation_energy_meV": [3, 0, -6], "the_same_at_the_conduction_band_meV": [20, 0, -44], "mean_distance_from_Na_to_its_8_nearest_F_Å": [2.385, 2.389, 2.396], "mean_distance_from_Y_to_its_8_nearest_F_Å": [2.277, 2.279, 2.28]}, "charge_0": {"direction": ["[1 0 1]", null, "[1 0 -1]"], "change_in_formation_energy_meV": [-2, 0, -6], "mean_distance_from_Y_to_its_8_nearest_F_Å": [2.277, 2.279, 2.281], "mean_distance_from_Na_to_its_8_nearest_F_Å": [2.455, 2.459, 2.466]}, "(+1/0)_above_the_valence_band_eV": [0.841, 0.845, 0.845]}}, "run_times": ["HSE06 relaxation and search for lower states of the perfect supercell, in the DFT code (120 atoms): 22 s on one H200.", "HSE06 relaxation and search for lower states, in the DFT code, 2 runs (120 atoms): 25 to 29 s each on one H100.", "HSE06 relaxations and searches for lower states under strain of the perfect supercell, in the DFT code, 5 runs (120 atoms): 34 to 66 s each on one H200.", "HSE06 relaxations and searches for lower states under strain of the perfect supercell, in the DFT code (120 atoms): 7,676 s on 8 vCPUs (Intel Xeon).", "HSE06 relaxations and searches for lower states under strain, in the DFT code, 2 runs (120 atoms): 159 to 166 s each on one H100.", "DD-r²SCAN relaxation and search for lower states of the perfect supercell, in the DFT code (120 atoms): 37 s on one H200.", "DD-r²SCAN relaxation and search for lower states, in the DFT code, 2 runs (120 atoms): 39 to 51 s each on one H100.", "r²SCAN relaxation and search for lower states of the perfect supercell, in the DFT code (120 atoms): 142 s on 8 vCPUs (AMD EPYC).", "r²SCAN relaxation and search for lower states, in the DFT code, 2 runs (120 atoms): 185 to 332 s each on 8 vCPUs (AMD EPYC 9755).", "r²SCAN relaxation and search for lower states of the perfect supercell, in the DFT code (240 atoms): 1,092 s on 16 vCPUs (Intel Xeon).", "r²SCAN relaxation and search for lower states, in the DFT code, 2 runs (240 atoms): 503 to 1,227 s each on 16 vCPUs (AMD EPYC 9755, Intel Xeon 6975P-C)."]}